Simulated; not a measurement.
{"series": "Core-level shifts of the host's atoms around a guest on a site of Cd next to a vacancy of Te in zinc-blende CdTe", "what_changes": "the guest and the charge, and with them at times the shape or the kind of site", "about": "These values are gathered from the members' own records, and the series may have further members that aren't given here. A pair of members is compared in the methods that have both. The methods disagree on it if two put it in opposite orders, each by more than any stated margin, and it's otherwise too close to tell if one is within that margin. Signs are counted likewise. A percentage is null where the mean size is within the margin. Agreement between methods doesn't show that they're right.", "quantities": [{"quantity": "the Te 3d shift of the defect's own Te, or else of the one whose bonds it changes most, or if our count of bonds finds none, of the one within 5.5 Å that has the largest initial-state shift, against its own site in the perfect crystal (or, if it's on none, the mean of the sites), in eV", "methods_and_checks": ["Each is a ΔSCF shift in VASP, with a whole core hole, on r²SCAN's structure in a cell of 216 sites, and is positive for a higher binding energy. A small v is a vacancy. This method missed its lab check: r²SCAN's shifts of hosts' atoms were a mean 56% off those measured for the same bonds at surfaces, at interfaces and in films, mostly too large at charged defects and too small at neutral ones, and its shifts of guests were 89% off. That of Si–H in silicon had the wrong sign, and no metal's line was checked."], "members": [{"member": "Ag_Cd–v_Te(+1)", "note": "The Te is on or near a site of its own, 2.7 Å from the nearest part of the defect, and has 1 Ag at 2.71 Å and 3 Cd at 2.80 to 2.82 Å.", "r²SCAN": 0.04, "HSE06": 0.02, "PBEsol": 0.05}, {"member": "Ag_Cd–v_Te(-1)", "note": "The Te is on or near a site of its own, 2.7 Å from the nearest part of the defect, and has 1 Ag at 2.71 Å and 3 Cd at 2.81 to 2.82 Å.", "r²SCAN": -0.44, "HSE06": -0.46, "PBEsol": -0.4}, {"member": "In_Cd–v_Te(+1)", "note": "The Te is on or near a site of its own, 3.1 Å from the nearest part of the defect, and has 3 Cd at 2.81 to 2.84 Å and 1 In at 3.11 Å.", "r²SCAN": 0.03, "HSE06": 0.02, "PBEsol": 0.04}, {"member": "In_Cd–v_Te(-1)", "note": "The Te is on or near a site of its own, 3.1 Å from the nearest part of the defect, and has 3 Cd at 2.80 to 2.83 Å and 1 In at 3.10 Å.", "r²SCAN": -0.49, "HSE06": -0.52, "PBEsol": -0.45}, {"member": "Na_Cd–v_Te(+1)", "note": "The Te is on or near a site of its own, 3.0 Å from the nearest part of the defect, and has 3 Cd at 2.79 to 2.81 Å and 1 Na at 2.95 Å. Another Te's initial-state shift in r²SCAN is the other way, +0.43 eV against this one's -0.23.", "r²SCAN": -0.13, "HSE06": -0.14, "PBEsol": -0.13}, {"member": "Na_Cd–v_Te(-1)", "note": "The Te is on or near a site of its own, 3.0 Å from the nearest part of the defect, and has 3 Cd at 2.80 Å and 1 Na at 3.04 Å.", "r²SCAN": -0.64, "HSE06": -0.66, "PBEsol": -0.6}], "agreement": {"margin": 0.1, "all methods": {"on_each_member's_sign": {"agree": 4, "disagree": 0, "too_close_to_tell": 2}, "on_each_pair's_order": {"agree": 13, "disagree": 0, "too_close_to_tell": 2}}, "HSE06 against r²SCAN": {"on_each_member's_sign": {"agree": 4, "disagree": 0, "too_close_to_tell": 2}, "on_each_pair's_order": {"agree": 13, "disagree": 0, "too_close_to_tell": 2}, "mean_difference": -0.0183, "mean_absolute_difference_as_percent_of_the_mean_size": 6.2, "mean_absolute_difference_in_changes_between_members_as_percent_of_their_mean_size": 2.5}, "PBEsol against r²SCAN": {"on_each_member's_sign": {"agree": 4, "disagree": 0, "too_close_to_tell": 2}, "on_each_pair's_order": {"agree": 13, "disagree": 0, "too_close_to_tell": 2}, "mean_difference": 0.0233, "mean_absolute_difference_as_percent_of_the_mean_size": 7.9, "mean_absolute_difference_in_changes_between_members_as_percent_of_their_mean_size": 6.1}}}, {"quantity": "the Cd 3d shift of the defect's own Cd, or else of the one whose bonds it changes most, or if our count of bonds finds none, of the one within 5.5 Å that has the largest initial-state shift, against its own site in the perfect crystal (or, if it's on none, the mean of the sites), in eV", "methods_and_checks": ["Each is a ΔSCF shift in VASP, with a whole core hole, on r²SCAN's structure in a cell of 216 sites, and is positive for a higher binding energy. A small v is a vacancy. This method missed its lab check: r²SCAN's shifts of hosts' atoms were a mean 56% off those measured for the same bonds at surfaces, at interfaces and in films, mostly too large at charged defects and too small at neutral ones, and its shifts of guests were 89% off. That of Si–H in silicon had the wrong sign, and no metal's line was checked."], "members": [{"member": "Ag_Cd–v_Te(+1)", "note": "The Cd is on or near a site of its own, 3.5 Å from the nearest part of the defect, and has 3 Te at 2.76 to 2.77 Å.", "r²SCAN": 0.75, "HSE06": 0.78, "PBEsol": 0.7}, {"member": "Ag_Cd–v_Te(-1)", "note": "The Cd is on or near a site of its own, 2.0 Å from the nearest part of the defect, and has 1 Cd at 2.82 Å and 3 Te at 2.99 to 3.15 Å.", "r²SCAN": -0.51, "HSE06": -0.51, "PBEsol": -0.48}, {"member": "In_Cd–v_Te(+1)", "note": "The Cd is on or near a site of its own, 3.5 Å from the nearest part of the defect, and has 3 Te at 2.76 to 2.77 Å.", "r²SCAN": 0.69, "HSE06": 0.73, "PBEsol": 0.65}, {"member": "In_Cd–v_Te(-1)", "note": "The Cd is on or near a site of its own, 2.1 Å from the nearest part of the defect, and has 1 Cd at 2.78 Å and 3 Te at 2.95 to 3.24 Å.", "r²SCAN": -0.64, "HSE06": -0.66, "PBEsol": -0.58}, {"member": "Na_Cd–v_Te(+1)", "note": "The Cd is on or near a site of its own, 3.6 Å from the nearest part of the defect, and has 3 Te at 2.76 Å.", "r²SCAN": 0.77, "HSE06": 0.8, "PBEsol": 0.71}, {"member": "Na_Cd–v_Te(-1)", "note": "The Cd is on or near a site of its own, 2.1 Å from the nearest part of the defect, and has 1 Cd at 2.87 Å, 3 Te at 2.95 to 3.15 Å and 1 Na at 3.53 Å. Another Cd's initial-state shift in r²SCAN is the other way, +0.25 eV against this one's -0.31.", "r²SCAN": -0.38, "HSE06": -0.37, "PBEsol": -0.36}], "agreement": {"margin": 0.1, "all methods": {"on_each_member's_sign": {"agree": 6, "disagree": 0}, "on_each_pair's_order": {"agree": 11, "disagree": 0, "too_close_to_tell": 4}}, "HSE06 against r²SCAN": {"on_each_member's_sign": {"agree": 6, "disagree": 0}, "on_each_pair's_order": {"agree": 12, "disagree": 0, "too_close_to_tell": 3}, "mean_difference": 0.015, "mean_absolute_difference_as_percent_of_the_mean_size": 3.5, "mean_absolute_difference_in_changes_between_members_as_percent_of_their_mean_size": 3.4}, "PBEsol against r²SCAN": {"on_each_member's_sign": {"agree": 6, "disagree": 0}, "on_each_pair's_order": {"agree": 11, "disagree": 0, "too_close_to_tell": 4}, "mean_difference": -0.00667, "mean_absolute_difference_as_percent_of_the_mean_size": 7.0, "mean_absolute_difference_in_changes_between_members_as_percent_of_their_mean_size": 7.6}}}]}